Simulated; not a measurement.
{"material": "P4/nmm LaCuOS(001) on P-43m Cu₃NbSe₄(100)", "family": "junctions of semiconductors and insulators", "design": {"substrate": "Cu3NbSe4", "film": "LaCuOS", "fit": 1}, "method": "One abrupt interface between two stoichiometric slabs in vacuum, at 0 K, with the film strained to the substrate. Indices are on the axes of each space group's standard setting. Each crystal was relaxed beforehand in r²SCAN+rVV10 in VASP. The learned potential PET-MAD ranked its faces and endings, and with D3 chose the arrangement, and but for magnetic metals and some other magnets set the film's thinning and inner displacements and each slab's far face, which DFT holds as they are. r²SCAN+rVV10 in our DFT code (PAW, 480 eV, dipole correction) relaxed up to 6 Å on each side of the interface, and the same atoms of each slab alone, for up to three pairs of endings. The values are those of the pair with the highest work of separation less the cost of its two cuts, which is the potential's less what the bare slabs gain in DFT. That pair's bare film is then compared, by its shape, with a table, made once beforehand, of the substrates that this library's calculations relaxed for the same cut of its face. Here the most like of them lies clearly above the lowest in a cell that tiles this one, of those with no more paired anions. So the film is also started from that lowest slab, strained to fit, and relaxed and run in the same way as the search's. It ends 0.15 J/m² lower, so the work of separation, the film's bare levels and the dipole are that film's. The field that carries the film's band edges to the interface in the joined cell is still fitted with the search's own film. Band edges are those of the unstrained bulk crystals in HSE06, plus any spin–orbit shift, lined up by the atoms' potentials in each slab's middle, and followed to the interface along any field there. The spin–orbit shifts of Cu₃NbSe₄ and LaCuOS are from r²SCAN in VASP.", "check_against_measurements": {"summary": "The valence offsets were compared with published measurements on 103 pairs, whatever face was measured, and the conduction offsets on 40, many of them derived from measured gaps. They were 0.91 and 0.93 eV off (root mean square). Half of the valence offsets were within 0.38 eV, but 19 missed by over 1 eV, and the worst by 3.9 eV. Sorted afterwards, those with a face that is said to be made neutral by a partly filled plane, or with a warning of a field, did no better than predicting no change, and those with a gap of over 6 eV were about 1.2 eV off. The work and the dipole are unchecked. About a fifth of the library was added after this comparison: most of its magnets, ordered alloys and semimetals, every crystal of over 24 atoms, and those with Pr, Nd or a noble gas.", "properties": {"valence offset": {"bar": "missed, with a mean error in a change of 0.92 eV, against a bar of 0.35 and 1.76 for predicting no change", "least_change_taken_as_resolved": "0.95 eV"}, "conduction offset": {"bar": "missed, with a mean error in a change of 0.70 eV, against a bar of 0.35 and 1.42 for predicting no change", "least_change_taken_as_resolved": "0.95 eV"}}}, "warnings": ["Nothing tests how far the two crystals would react in time, or whether this interface could be grown. Other faces, endings or oxygen contents can give very different values."], "caution": "Some of these results are doubtful; see the notes after them.", "substrate": {"formula": "Cu3NbSe4", "space_group": "P-43m", "lattice_lengths_A": [5.622, 5.622, 5.622], "face": "(100)", "cells_in_the_ending": 2, "outer_planes_before_relaxing": "Cu, Se₄ at 1.4 Å, Cu₄Nb₂ at 2.8 Å", "on_the_relaxed_bare_face": "each element's outermost atom lies at a depth of 0.0 Å for Se, 1.4 Å for Cu and 1.4 Å for Nb", "hse06_gap_eV": 2.15, "r2scan_rvv10_gap_without_spin_orbit_coupling_eV": 1.51, "spin_orbit_coupling_included": true, "bare_ionisation_energy_eV": 6.2, "bare_electron_affinity_eV": 4.06}, "film": {"formula": "LaCuOS", "space_group": "P4/nmm", "lattice_lengths_A": [3.965, 3.965, 8.464], "face": "(001)", "cells_in_the_ending": 1, "outer_planes_before_relaxing": "Cu, S at 1.3 Å, La at 3.0 Å (the cut goes through a plane of Cu₂, and leaves it partly filled, with Cu)", "on_the_relaxed_bare_face": "each element's outermost atom lies at a depth of 0.0 Å for Cu, 0.5 Å for S, 2.3 Å for La and 3.6 Å for O", "note": "The lattice lengths are the unstrained crystal's, and the bare levels the strained film's.", "hse06_gap_eV": 2.86, "r2scan_rvv10_gap_without_spin_orbit_coupling_eV": 1.91, "spin_orbit_coupling_included": true, "bare_ionisation_energy_eV": 5.82, "bare_electron_affinity_eV": 2.96}, "fit": "4 cells of LaCuOS(001) on 2 of Cu₃NbSe₄(100), with [010] along [011], in 63.2 Å² and 160 atoms; the film is strained by +0.3% and +0.3% in the plane and −0.3% along its normal", "values": {"valence_offset_eV": 0.9, "conduction_offset_eV": 1.6, "work_of_separation_J_per_m2": 1.05, "shortest_distance_across_A": 2.23, "interface_dipole_eV": 0.51, "alignment": "staggered (type II), with the lower conduction edge in Cu₃NbSe₄ and the higher valence edge in LaCuOS"}, "standard_errors": {}, "definitions": {"valence_offset_eV": "The film's valence edge less the substrate's.", "conduction_offset_eV": "The film's conduction edge less the substrate's.", "work_of_separation_J_per_m2": "The energy to part the interface into two relaxed slabs, with the film still strained.", "shortest_distance_across_A": "The shortest distance between an atom of the substrate and one of the film.", "interface_dipole_eV": "How far joining raises the film's levels against the substrate's, from where a common vacuum level puts them."}, "search": ["the learned potential PET-MAD, with D3's dispersion, relaxed 32 placings, and has a work of separation of 1.33 J/m² for this one, against its own bare slabs", "Cu₃NbSe₄(100) is made neutral by a partly filled outer plane, and ends, before relaxing and in 2 cells of its face, in Cu, Se₄ at 1.4 Å, Cu₄Nb₂ at 2.8 Å", "LaCuOS ends, before relaxing and in one cell of its face, in Cu, S at 1.3 Å, La at 3.0 Å (the cut goes through a plane of Cu₂, and leaves it partly filled, with Cu)"], "other_endings": [], "bonding": "shortest distance across 2.23 Å (S–Cu, the film's atom first); contacts within 1.17 times their covalent radii and 0.7 Å of both atoms' shortest: S–Cu 3.2 per nm² at 2.23 Å, Cu–Se 12.7 per nm² at 2.48–2.58 Å, Cu–Cu 6.3 per nm² at 2.84–2.87 Å, Cu–Nb 3.2 per nm² at 2.89 Å", "structure": {"cell_A": [[5.622, 5.622, 0.0], [-5.622, 5.622, 0.0], [0.0, 0.0, 60.48]], "symbols": "Cu Se Se Se Se Cu Cu Nb Cu Cu Nb Se Se Se Se Cu Cu Se Se Se Se Cu Cu Nb Cu Cu Nb Se Se Se Se Cu Cu Se Se Se Se Cu Cu Nb Cu Cu Nb Se Se Se Se Cu Cu Se Se Se Se Cu Cu Nb Cu Cu Nb Se Se Se Se Cu Cu S La O O La S Cu Cu S La O O La S Cu Cu S La O O La S Cu Cu S La O O La S Cu Cu S La O O La S Cu Cu S La O O La S Cu Cu S La O O La S Cu Cu S La O O La S Cu Cu S La O O La S Cu Cu S La O O La S Cu Cu S La O O La S Cu Cu S La O O La S Cu", "substrate_atoms": 64, "positions_from_the_learned_potential_A": [[2.8, 2.81, 6.76], [-1.38, 9.87, 7.9], [1.37, 1.38, 7.9], [-1.38, 4.24, 7.88], [1.38, 7.0, 7.87], [0.01, 8.38, 9.3], [2.76, 5.63, 9.3], [2.81, 2.81, 9.35], [-0.01, 2.86, 9.3], [-2.77, 5.61, 9.3], [2.81, 8.43, 9.21], [1.39, 4.22, 10.73], [-1.4, 7.01, 10.73], [1.41, 9.83, 10.67], [4.21, 7.03, 10.67], [2.81, 2.81, 12.09], [2.81, 8.43, 12.09], [-1.4, 9.85, 13.49], [1.4, 1.4, 13.49], [-1.4, 4.23, 13.49], [1.4, 7.02, 13.49], [0.0, 8.43, 14.9], [2.81, 5.62, 14.9], [2.81, 2.81, 14.9], [0.0, 2.81, 14.9], [-2.81, 5.62, 14.9], [2.81, 8.43, 14.9], [1.4, 4.23, 16.32], [-1.4, 7.02, 16.32], [-4.23, 4.23, 16.32], [-1.4, 1.4, 16.32], [2.81, 2.81, 17.71], [2.81, 8.43, 17.71], [-1.4, 9.85, 19.11], [1.4, 1.4, 19.11], [-1.4, 4.23, 19.11], [1.4, 7.02, 19.11], [0.0, 8.43, 20.52], [2.81, 5.62, 20.52], [2.81, 2.81, 20.52], [0.0, 2.81, 20.52], [-2.81, 5.62, 20.52], [2.81, 8.43, 20.52], [1.4, 4.23, 21.94], [-1.4, 7.02, 21.94], [-4.23, 4.23, 21.94], [-1.4, 1.4, 21.94], [-2.79, 8.45, 23.33], [2.79, 8.42, 23.33], [-1.38, 9.84, 24.74], [-4.18, 7.0, 24.68], [-1.43, 4.24, 24.68], [1.39, 7.02, 24.74], [0.01, 8.43, 26.15], [2.81, 5.62, 26.14], [-2.8, 8.42, 26.13], [0.01, 2.81, 25.96], [-2.81, 5.62, 26.14], [-2.81, 2.82, 26.13], [1.33, 4.21, 27.49], [-1.4, 7.01, 27.56], [-4.22, 4.22, 27.56], [-1.32, 1.4, 27.49], [2.82, 5.63, 29.13], [-0.0, 2.8, 53.72], [1.4, 4.21, 52.94], [1.41, 1.41, 51.19], [0.0, 2.81, 49.96], [-2.81, 8.43, 49.94], [1.41, 4.22, 48.68], [-4.21, 7.03, 47.09], [0.0, 2.81, 45.75], [-2.81, 8.43, 45.75], [1.41, 4.22, 44.41], [-4.22, 7.03, 42.79], [-0.0, 2.81, 41.53], [-2.81, 8.43, 41.53], [1.41, 4.22, 40.27], [-4.21, 7.03, 38.65], [0.0, 2.81, 37.31], [-2.81, 8.43, 37.31], [1.41, 4.22, 35.97], [-4.21, 7.03, 34.35], [0.0, 2.81, 33.15], [-2.81, 8.43, 33.1], [1.39, 4.2, 31.83], [1.41, 1.43, 30.27], [2.75, 2.78, 28.99], [2.81, 5.62, 53.72], [4.21, 7.02, 52.94], [4.22, 4.22, 51.19], [2.81, 5.62, 49.96], [-5.62, 5.62, 49.94], [-1.4, 1.4, 48.68], [-1.4, 9.84, 47.09], [2.81, 5.62, 45.75], [-5.62, 5.62, 45.75], [-1.4, 1.4, 44.41], [-1.4, 9.84, 42.79], [2.81, 5.62, 41.53], [-5.62, 5.62, 41.53], [4.22, 7.03, 40.27], [-1.4, 9.84, 38.65], [2.81, 5.62, 37.31], [-5.62, 5.62, 37.31], [-1.4, 1.4, 35.97], [-1.4, 9.84, 34.31], [2.81, 5.62, 33.1], [-5.61, 5.62, 33.09], [-1.38, 1.43, 31.83], [-1.41, 9.82, 30.18], [-5.57, 5.64, 29.19], [-2.81, 5.62, 53.72], [-1.41, 7.02, 52.94], [-1.4, 4.22, 51.19], [-2.81, 5.62, 49.96], [0.0, 5.62, 49.94], [-1.4, 7.03, 48.68], [-1.4, 4.22, 47.09], [-2.81, 5.62, 45.75], [0.0, 5.62, 45.75], [-1.4, 7.03, 44.41], [-1.4, 4.22, 42.79], [-2.81, 5.62, 41.53], [0.0, 5.62, 41.53], [-1.4, 7.03, 40.27], [-1.4, 4.22, 38.65], [-2.81, 5.62, 37.31], [0.0, 5.62, 37.31], [-1.4, 7.03, 35.97], [-1.41, 4.22, 34.35], [-2.81, 5.62, 33.13], [-0.01, 5.62, 33.09], [-1.43, 7.01, 31.81], [-1.41, 4.19, 30.27], [-0.05, 5.61, 29.2], [-0.0, 8.43, 53.72], [1.4, 9.83, 52.94], [1.41, 7.03, 51.19], [0.0, 8.43, 49.96], [-2.81, 2.81, 49.94], [-4.22, 4.22, 48.68], [1.41, 7.03, 47.09], [0.0, 8.43, 45.75], [-2.81, 2.81, 45.75], [-4.21, 4.22, 44.41], [1.41, 7.03, 42.79], [-0.0, 8.43, 41.53], [-2.81, 2.81, 41.53], [1.41, 9.84, 40.27], [1.41, 7.03, 38.65], [0.0, 8.43, 37.31], [-2.81, 2.81, 37.31], [-4.21, 4.22, 35.97], [1.4, 7.03, 34.31], [0.0, 8.43, 33.06], [-2.81, 2.82, 33.09], [-4.19, 4.24, 31.81], [1.41, 7.04, 30.18], [-2.74, 2.84, 28.99]], "relaxed_positions_A": [[2.8, 2.81, 6.76], [-1.38, 9.87, 7.9], [1.37, 1.38, 7.9], [-1.38, 4.24, 7.88], [1.38, 7.0, 7.87], [0.01, 8.38, 9.3], [2.76, 5.63, 9.3], [2.81, 2.81, 9.35], [-0.01, 2.86, 9.3], [-2.77, 5.61, 9.3], [2.81, 8.43, 9.21], [1.39, 4.22, 10.73], [-1.4, 7.01, 10.73], [1.41, 9.83, 10.67], [4.21, 7.03, 10.67], [2.81, 2.81, 12.09], [2.81, 8.43, 12.09], [-1.4, 9.85, 13.49], [1.4, 1.4, 13.49], [-1.4, 4.23, 13.49], [1.4, 7.02, 13.49], [0.0, 8.43, 14.9], [2.81, 5.62, 14.9], [2.81, 2.81, 14.9], [0.0, 2.81, 14.9], [-2.81, 5.62, 14.9], [2.81, 8.43, 14.9], [1.4, 4.23, 16.32], [-1.4, 7.02, 16.32], [-4.23, 4.23, 16.32], [-1.4, 1.4, 16.32], [2.81, 2.81, 17.71], [2.81, 8.43, 17.71], [-1.4, 9.85, 19.11], [1.4, 1.4, 19.11], [-1.4, 4.23, 19.11], [1.4, 7.02, 19.11], [0.0, 8.43, 20.52], [2.81, 5.62, 20.52], [2.81, 2.81, 20.52], [0.0, 2.81, 20.52], [-2.81, 5.62, 20.52], [2.81, 8.43, 20.52], [1.4, 4.23, 21.94], [-1.4, 7.02, 21.94], [-4.23, 4.23, 21.94], [-1.4, 1.4, 21.94], [-2.79, 8.45, 23.33], [2.79, 8.42, 23.33], [-1.38, 9.85, 24.73], [-4.2, 7.0, 24.68], [-1.42, 4.24, 24.68], [1.39, 7.02, 24.73], [0.0, 8.43, 26.16], [2.81, 5.62, 26.13], [-2.81, 8.42, 26.12], [0.0, 2.81, 25.98], [-2.81, 5.62, 26.14], [-2.81, 2.82, 26.12], [1.35, 4.21, 27.49], [-1.41, 7.01, 27.56], [-4.21, 4.23, 27.56], [-1.34, 1.41, 27.49], [2.82, 5.63, 29.22], [-0.0, 2.81, 53.78], [1.4, 4.21, 53.0], [1.41, 1.41, 51.25], [0.0, 2.81, 50.01], [-2.81, 8.43, 50.0], [1.41, 4.22, 48.74], [-4.21, 7.03, 47.15], [0.0, 2.81, 45.81], [-2.81, 8.44, 45.81], [1.41, 4.22, 44.47], [-4.21, 7.03, 42.85], [0.0, 2.81, 41.59], [-2.81, 8.43, 41.59], [1.41, 4.22, 40.33], [-4.21, 7.03, 38.71], [0.0, 2.81, 37.37], [-2.81, 8.44, 37.37], [1.41, 4.22, 36.03], [-4.21, 7.02, 34.43], [0.0, 2.81, 33.2], [-2.81, 8.42, 33.14], [1.39, 4.19, 31.9], [1.41, 1.42, 30.26], [2.75, 2.77, 29.01], [2.81, 5.62, 53.78], [4.22, 7.02, 53.0], [4.22, 4.22, 51.25], [2.81, 5.62, 50.01], [-5.62, 5.62, 50.0], [-1.4, 1.41, 48.74], [-1.4, 9.84, 47.15], [2.81, 5.62, 45.81], [-5.62, 5.62, 45.81], [-1.4, 1.41, 44.47], [-1.4, 9.84, 42.85], [2.81, 5.62, 41.59], [-5.62, 5.62, 41.59], [4.22, 7.03, 40.33], [-1.4, 9.84, 38.71], [2.81, 5.62, 37.37], [-5.62, 5.62, 37.37], [-1.4, 1.41, 36.03], [-1.4, 9.84, 34.39], [2.81, 5.62, 33.14], [-5.61, 5.62, 33.14], [-1.38, 1.43, 31.9], [-1.39, 9.81, 30.15], [-5.58, 5.66, 29.18], [-2.81, 5.62, 53.78], [-1.41, 7.02, 53.0], [-1.4, 4.22, 51.25], [-2.81, 5.62, 50.01], [0.0, 5.62, 50.0], [-1.4, 7.03, 48.74], [-1.4, 4.22, 47.15], [-2.81, 5.62, 45.81], [0.0, 5.62, 45.81], [-1.4, 7.03, 44.47], [-1.4, 4.22, 42.85], [-2.81, 5.62, 41.59], [0.0, 5.62, 41.59], [-1.4, 7.03, 40.33], [-1.4, 4.22, 38.71], [-2.81, 5.62, 37.37], [0.0, 5.62, 37.37], [-1.4, 7.03, 36.03], [-1.4, 4.22, 34.43], [-2.81, 5.62, 33.18], [-0.01, 5.62, 33.14], [-1.43, 7.0, 31.87], [-1.4, 4.2, 30.26], [-0.03, 5.59, 29.18], [-0.0, 8.43, 53.78], [1.4, 9.83, 53.0], [1.41, 7.03, 51.25], [0.0, 8.43, 50.01], [-2.81, 2.81, 50.0], [-4.21, 4.22, 48.74], [1.41, 7.03, 47.15], [0.0, 8.43, 45.81], [-2.81, 2.81, 45.81], [-4.21, 4.22, 44.47], [1.41, 7.03, 42.85], [0.0, 8.43, 41.59], [-2.81, 2.81, 41.59], [1.41, 9.84, 40.33], [1.41, 7.03, 38.71], [0.0, 8.43, 37.37], [-2.81, 2.81, 37.37], [-4.21, 4.22, 36.03], [1.4, 7.03, 34.39], [0.0, 8.43, 33.1], [-2.81, 2.82, 33.14], [-4.18, 4.24, 31.87], [1.39, 7.06, 30.15], [-2.74, 2.85, 29.01]], "largest_force_eV_per_A": 0.012}, "notes_on_the_results": {"warnings": ["Cu₃NbSe₄'s bare levels, and so the dipole, are those of its partly filled plane, and may be far from a real surface's. So may the line-up, where the crystals hardly bond.", "LaCuOS's bare levels, and so the dipole, are those of its partly filled plane, and may be far from a real surface's. So may the line-up, where the crystals hardly bond.", "The joined cell has rearranged, moving an atom of Cu in Cu₃NbSe₄ by 2.8 Å, and another search could end elsewhere.", "Alone, the slab of Cu₃NbSe₄ has rearranged, moving an atom of Cu by 4.0 Å. Its bare levels are that slab's, and the work is measured against it.", "Alone, the slab of LaCuOS has rearranged, moving an atom of Cu by 2.9 Å. Its bare levels are that slab's, and the work is measured against it.", "The joined cell is the search's own, and wasn't started again from the lower bare film, so it may not be the lowest. A lower one would have a higher work, and could have another line-up and dipole.", "The comparison with measurements had each search's own bare slabs and joined cell, so it doesn't test a work that is found this way."]}, "run_times": ["structure search with the learned potential PET-MAD and D3 (160 atoms): 282 s on 16 vCPUs (AMD EPYC).", "r²SCAN+rVV10 potentials and edges of a bulk crystal in our DFT code, 2 runs (8 atoms): 4 to 6 s each on 16 vCPUs (AMD EPYC).", "HSE06 band edges of a bulk crystal in our DFT code, 2 runs (8 atoms): 9 to 23 s each on 16 vCPUs (AMD EPYC).", "r²SCAN+rVV10 relaxation of a slab in our DFT code, 3 runs (64 to 160 atoms): 75 to 898 s each on 16 vCPUs (Intel Xeon).", "r²SCAN+rVV10 single point of a slab in our DFT code, 3 runs (64 to 160 atoms): 53 to 1,211 s each on 16 vCPUs (AMD EPYC, Intel Xeon).", "r²SCAN+rVV10 relaxation of the film that starts from the table's slab in our DFT code (96 atoms): 188 s on 16 vCPUs (Intel Xeon).", "r²SCAN+rVV10 single point of the film that starts from the table's slab in our DFT code (96 atoms): 335 s on 16 vCPUs (Intel Xeon).", "HSE06 band edges of Cu₃NbSe₄, at listed points and over the zone, in our DFT code (8 atoms): 19 s on 16 vCPUs (AMD EPYC).", "HSE06 band edges of LaCuOS, at listed points and over the zone, in our DFT code (8 atoms): 12 s on 16 vCPUs (Intel Xeon)."]}